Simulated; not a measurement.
{"material": "P6₃/mcm Y₅Si₃(0001) on R-3m KNdS₂(0001)", "family": "metals on semiconductors and insulators", "design": {"substrate": "KNdS2", "film": "Y5Si3", "fit": 1}, "method": "One abrupt interface between two stoichiometric slabs in vacuum, at 0 K, with the film strained to the substrate. Indices are on the axes of each space group's standard setting. Each crystal was relaxed beforehand in r²SCAN+rVV10 in VASP. The learned potential PET-MAD ranked its faces and endings, and with D3 chose the arrangement, and but for magnetic metals and some other magnets set the film's thinning and inner displacements and each slab's far face, which DFT holds as they are. r²SCAN+rVV10 in our DFT code (PAW, 480 eV, dipole correction) relaxed up to 6 Å on each side of the interface, and the same atoms of each slab alone, for up to three pairs of endings. The values are those of the pair with the highest work of separation less the cost of its two cuts, which is the potential's less what the bare slabs gain in DFT. Band edges are those of the unstrained bulk crystals in HSE06, plus any spin–orbit shift from r²SCAN in VASP, lined up by the atoms' potentials in each slab's middle, and followed to the interface along any field there.", "check_against_measurements": {"summary": "The barriers were compared with published measurements on 249 pairs, whatever face was measured and with a pair's two barriers related by its measured gap, and were 0.45 eV off for electrons and 0.53 for holes (root mean square), with the largest misses on wide gaps. Their differences between two substrates under one metal beat predicting none, though for electrons only narrowly without the gaps of over 5 eV, but those between two metals on one substrate didn't: they were 0.44 eV off against 0.38, though 70% of those measured at 0.2 eV or more had the right sign. The works were compared with those of 62 pairs, mostly from liquid drops on ceramics or glass and then raised by 28% (the median by which the solid metals' calculated surface energies exceed their liquids' measured surface tensions), and were 0.76 J/m² too high on average, most of all on nitrides, SiC and diamond, and their differences were worse than predicting none (1.04 against 0.54 J/m²). The dipole is unchecked. Where two metals' barriers were calculated to differ by 0.65 eV or more, the measured difference was typically a third of that, so a ranking of metals is the calculation's, and may not hold in real contacts. The 25 electron barriers that were calculated at 0.6 eV or less, with 1.5 eV or more for holes, were 0.5 eV too low on average. About a fifth of the library was added after this comparison: most of its magnets, ordered alloys and semimetals, every crystal of over 24 atoms, and those with Pr, Nd or a noble gas. Eleven electron barriers with those metals, seven of them Cr's, were then 0.77 eV off, or 0.43 without Cr on BN, which was 2.2 eV too low. Three more were stopped unfinished.", "properties": {"electron barrier": {"bar": "missed, with an error in a change of substrate of 0.63 eV, against a bar of 0.40 and 1.31 for predicting no change", "least_change_taken_as_resolved": "0.65 eV"}, "hole barrier": {"bar": "missed, with an error in a change of substrate of 0.80 eV, against a bar of 0.40 and 1.71 for predicting no change", "least_change_taken_as_resolved": "0.8 eV"}}, "failed": {"a barrier's change between two metals on one substrate": "an error of 0.44 eV, against a bar of 0.40 and 0.38 for predicting no change", "work of separation": "an error in a change of 1.04 J/m², against a bar of 0.45 and 0.54 for predicting no change"}}, "known_limit": "Against measurements of liquid metals on crystals with a gap, this method's works of separation did worse than predicting no change. They are those of ideal, clean faces, and can be many times the measured ones, above all on diamond, SiC and nitrides.", "warnings": ["The 4f electrons of Nd are held in the core, as for a trivalent atom, by pslibrary's PAW files with an added f projector that was set by agreement with VASP.", "In real KNdS₂, 4f levels can lie inside this gap, which may then be narrower, and neither code has them.", "Nothing tests how far the two crystals would react in time, or whether this interface could be grown. Other faces, endings or oxygen contents can give very different values."], "caution": "Some of these results are doubtful; see the notes after them.", "substrate": {"formula": "KNdS2", "space_group": "R-3m", "lattice_lengths_A": [4.172, 4.172, 21.868], "face": "(0001)", "cells_in_the_ending": 2, "outer_planes_before_relaxing": "K, S₂ at 2.1 Å", "on_the_relaxed_bare_face": "each element's outermost atom lies at a depth of 0.0 Å for K, 1.8 Å for S and 3.3 Å for Nd", "hse06_gap_eV": 3.07, "r2scan_rvv10_gap_without_spin_orbit_coupling_eV": 2.53, "spin_orbit_coupling_included": true, "bare_ionisation_energy_eV": 2.76, "bare_electron_affinity_eV": -0.31}, "film": {"formula": "Y5Si3", "space_group": "P6_3/mcm", "lattice_lengths_A": [8.437, 8.437, 6.378], "face": "(0001)", "cells_in_the_ending": 1, "outer_planes_before_relaxing": "Y₂, Y₃Si₃ at 1.6 Å", "on_the_relaxed_bare_face": "each element's outermost atom lies at a depth of 0.0 Å for Y and 1.4 Å for Si", "note": "The lattice lengths are the unstrained crystal's, and the bare levels the strained film's.", "bare_work_function_eV": 2.46}, "fit": "1 cell of Y₅Si₃(0001) on 4 of KNdS₂(0001), with [2-1-10] along [1-210], in 60.3 Å² and 80 atoms; the film is strained by −1.1% and −1.1% in the plane and +0.7% along its normal", "values": {"electron_barrier_eV": 0.14, "hole_barrier_eV": 2.93, "work_of_separation_J_per_m2": 1.15, "shortest_distance_across_A": 2.74, "interface_dipole_eV": 2.64}, "standard_errors": {"electron_barrier_eV": 0.08, "hole_barrier_eV": 0.08, "interface_dipole_eV": 0.08}, "definitions": {"electron_barrier_eV": "The substrate's conduction edge less the Fermi level.", "hole_barrier_eV": "The Fermi level less the substrate's valence edge.", "work_of_separation_J_per_m2": "The energy to part the interface into two relaxed slabs, with the film still strained.", "shortest_distance_across_A": "The shortest distance between an atom of the substrate and one of the film.", "interface_dipole_eV": "How far joining raises the film's levels against the substrate's, from where a common vacuum level puts them.", "standard_errors": "Rough allowances for tied endings, a field in a slab, charge in r²SCAN's bands or a semimetal's gap on the k-mesh. They aren't statistical, and leave out the method's own error."}, "search": ["the learned potential PET-MAD, with D3's dispersion, relaxed 32 placings of 3 pairs of endings, and has a work of separation of 1.19 J/m² for this one", "KNdS₂(0001) is made neutral by a partly filled outer plane, and ends, before relaxing and in 2 cells of its face, in K, S₂ at 2.1 Å", "Y₅Si₃ ends, before relaxing and in one cell of its face, in Y₂, Y₃Si₃ at 1.6 Å", "the potential has no spin, and was given La in place of Nd"], "other_endings": ["in the same DFT with Y₅Si₃ ending in Y, Y₃Si₃ at 1.6 Å (the cut goes through a plane of Y₂, and leaves it partly filled, with Y), which ranks 0.26 J/m² behind: electron barrier 0.69 eV, hole barrier 2.38 eV, dipole +2.04 eV and work of separation 0.91 J/m², with a bare work function of 2.41 eV for Y₅Si₃ and Y–S nearest across (its joined cell's furthest atom, of K, moved 2.43 Å; less sure, for a field in a slab and a rearranged joined cell)", "in the same DFT with Y₅Si₃ ending in Y₃Si₃, Y₂ at 1.6 Å, which ranks 0.80 J/m² behind: electron barrier 2.21 eV, hole barrier 0.86 eV, dipole +1.75 eV and work of separation 0.36 J/m², with a bare work function of 3.65 eV for Y₅Si₃ and Si–K nearest across (its joined cell's furthest atom, of Y, moved 0.48 Å)"], "bonding": "shortest distance across 2.74 Å (Y–S, the film's atom first); contacts within 1.17 times their covalent radii and 0.7 Å of both atoms' shortest: Y–S 10.0 per nm² at 2.74–3.01 Å, Y–K 3.3 per nm² at 3.02–3.45 Å, Si–K 5.0 per nm² at 3.15–3.63 Å", "structure": {"cell_A": [[-8.344, 0.0, 0.0], [4.172, -7.226, 0.0], [0.0, 0.0, 48.0]], "symbols": "K S S Nd Nd S S K K S S Nd Nd S S K K S S Nd Nd S S K K S S Nd Nd S S K K S S Nd Nd S S K K S S Nd Nd S S K Y Y Y Si Si Si Y Y Y Y Y Si Si Si Y Y Y Y Y Si Si Si Y Y Y Y Y Si Si Si Y Y", "substrate_atoms": 48, "positions_from_the_learned_potential_A": [[-2.12, -3.63, 7.26], [-4.16, -4.81, 9.1], [-0.03, -4.83, 9.04], [0.01, -2.4, 10.62], [-2.1, -6.03, 10.7], [-2.06, -3.6, 12.25], [2.06, -3.63, 12.25], [0.0, -4.82, 14.32], [-4.17, -4.82, 14.32], [-2.09, -6.02, 16.43], [0.0, -2.41, 16.43], [2.09, -3.61, 17.97], [-2.09, -3.61, 17.97], [0.0, -4.82, 19.5], [-4.17, -4.82, 19.5], [0.0, -2.41, 21.61], [-2.09, -6.02, 21.61], [-2.05, -3.6, 23.83], [2.05, -3.64, 23.77], [-4.17, -4.84, 25.3], [0.01, -4.83, 25.4], [0.12, -2.37, 26.95], [-2.2, -6.05, 27.11], [-2.04, -3.36, 28.67], [-4.2, -0.02, 7.26], [-6.24, -1.19, 9.1], [-2.11, -1.22, 9.04], [2.1, -6.01, 10.62], [-4.19, -2.42, 10.7], [0.02, -7.21, 12.25], [-0.02, -0.01, 12.25], [-2.09, -1.2, 14.32], [-6.26, -1.2, 14.32], [-4.17, -2.41, 16.43], [2.09, -6.02, 16.43], [-0.0, -0.0, 17.97], [-4.17, -0.0, 17.97], [-2.09, -1.2, 19.5], [-6.26, -1.2, 19.5], [2.09, -6.02, 21.61], [-4.17, -2.41, 21.61], [0.05, -7.2, 23.8], [-0.04, -0.0, 23.73], [-6.27, -1.17, 25.25], [-2.06, -1.18, 25.38], [2.23, -5.98, 27.22], [-4.28, -2.45, 26.89], [-4.1, -0.25, 28.87], [-6.01, -3.78, 40.74], [-1.01, -5.7, 40.72], [-1.01, -1.84, 40.73], [-3.04, -3.77, 40.62], [-6.67, -1.06, 40.63], [1.68, -6.5, 40.63], [-4.07, -1.36, 39.35], [-4.06, -6.18, 39.36], [-1.95, -3.77, 37.66], [1.14, -1.99, 37.66], [1.14, -5.55, 37.65], [-4.96, -3.77, 37.68], [-1.53, -6.61, 37.68], [-1.53, -0.93, 37.68], [-4.06, -6.18, 36.08], [-4.06, -1.36, 36.08], [2.13, -3.77, 34.6], [-0.92, -5.56, 34.52], [-0.89, -1.98, 34.55], [-3.17, -3.75, 34.48], [-6.57, -0.94, 34.44], [1.74, -6.62, 34.45], [-4.03, -1.42, 32.7], [-4.1, -6.13, 32.85], [-1.87, -3.78, 31.67], [-7.16, -2.0, 31.55], [1.14, -5.52, 31.53], [-4.82, -3.91, 30.91], [-1.6, -6.58, 31.42], [-1.46, -0.88, 31.26], [-4.04, -6.45, 29.38], [-6.29, -3.55, 28.46]], "relaxed_positions_A": [[-2.12, -3.63, 7.26], [-4.16, -4.81, 9.1], [-0.03, -4.83, 9.04], [0.01, -2.4, 10.62], [-2.1, -6.03, 10.7], [-2.06, -3.6, 12.25], [2.06, -3.63, 12.25], [0.0, -4.82, 14.32], [-4.17, -4.82, 14.32], [-2.09, -6.02, 16.43], [0.0, -2.41, 16.43], [2.09, -3.61, 17.97], [-2.09, -3.61, 17.97], [0.0, -4.82, 19.5], [-4.17, -4.82, 19.5], [0.0, -2.41, 21.61], [-2.09, -6.02, 21.61], [-2.05, -3.58, 23.78], [2.05, -3.61, 23.75], [-4.18, -4.79, 25.2], [-0.01, -4.75, 25.34], [0.08, -2.23, 26.95], [-2.21, -6.03, 26.92], [-2.11, -3.47, 28.58], [-4.2, -0.02, 7.26], [-6.24, -1.19, 9.1], [-2.11, -1.22, 9.04], [2.1, -6.01, 10.62], [-4.19, -2.42, 10.7], [0.02, -7.21, 12.25], [-0.02, -0.01, 12.25], [-2.09, -1.2, 14.32], [-6.26, -1.2, 14.32], [-4.17, -2.41, 16.43], [2.09, -6.02, 16.43], [0.0, 0.0, 17.97], [-4.17, 0.0, 17.97], [-2.09, -1.2, 19.5], [-6.26, -1.2, 19.5], [2.09, -6.02, 21.61], [-4.17, -2.41, 21.61], [0.03, -7.16, 23.79], [-0.04, 0.01, 23.71], [-6.28, -1.13, 25.2], [-2.07, -1.14, 25.33], [2.2, -5.94, 27.05], [-4.29, -2.43, 26.8], [-4.17, -0.18, 28.73], [-5.97, -3.82, 40.64], [-0.98, -5.74, 40.63], [-0.98, -1.88, 40.64], [-3.0, -3.81, 40.53], [-6.64, -1.1, 40.54], [1.71, -6.54, 40.54], [-4.04, -1.4, 39.26], [-4.03, -6.23, 39.26], [-1.92, -3.81, 37.57], [1.17, -2.03, 37.57], [1.17, -5.6, 37.56], [-4.93, -3.82, 37.59], [-1.5, -6.65, 37.58], [-1.5, -0.98, 37.59], [-4.03, -6.23, 35.99], [-4.03, -1.41, 35.99], [2.16, -3.8, 34.48], [-0.89, -5.62, 34.46], [-0.86, -2.03, 34.47], [-3.15, -3.81, 34.39], [-6.54, -0.95, 34.33], [1.79, -6.68, 34.36], [-3.96, -1.49, 32.59], [-4.08, -6.16, 32.65], [-1.8, -3.86, 31.56], [-7.15, -2.03, 31.42], [1.17, -5.59, 31.43], [-4.84, -3.88, 30.92], [-1.55, -6.67, 31.38], [-1.48, -0.95, 31.11], [-4.08, -7.07, 28.78], [-6.24, -3.52, 28.39]], "largest_force_eV_per_A": 0.04}, "notes_on_the_results": {"warnings": ["The slab of KNdS₂ carries a field, by which its levels are put 0.55 eV lower at the interface than in its middle. The values are less sure for that.", "KNdS₂'s bare levels, and so the dipole, are those of its partly filled plane, and may be far from a real surface's. So may the line-up, where the crystals hardly bond.", "The joined cell has rearranged, moving an atom of Y in Y₅Si₃ by 3.3 Å, and another search could end elsewhere.", "In the joined cell, through much of the slab of Y₅Si₃, some distances between neighbours have changed by about 0.3 Å beyond any strain, so it may no longer have the structure that is named."]}, "run_times": ["structure search with the learned potential PET-MAD and D3 (80 atoms): 211 s on 16 vCPUs (AMD EPYC).", "r²SCAN+rVV10 potentials and edges of a bulk crystal in our DFT code (4 atoms): 8 s on 16 vCPUs (Intel Xeon).", "HSE06 band edges of a bulk crystal in our DFT code (4 atoms): 13 s on 16 vCPUs (AMD EPYC).", "r²SCAN+rVV10 relaxation of a slab in our DFT code, 2 runs (80 atoms): 1,040 to 1,244 s each on 16 vCPUs (AMD EPYC, Intel Xeon).", "r²SCAN+rVV10 single point of a slab in our DFT code, 2 runs (80 atoms): 2,787 to 5,031 s each on 16 vCPUs (Intel Xeon).", "r²SCAN+rVV10 relaxation of a slab in our DFT code, 5 runs (32 to 80 atoms): 30 to 107 s each on 16 vCPUs (AMD EPYC, Intel Xeon).", "r²SCAN+rVV10 single point of a slab in our DFT code, 5 runs (32 to 80 atoms): 59 to 283 s each on 16 vCPUs (AMD EPYC, Intel Xeon)."]}